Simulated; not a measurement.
{"material": "Pnnm Pd₂B(010) on Pnma LaScO₃(100)", "family": "metals on semiconductors and insulators", "design": {"substrate": "LaScO3", "film": "Pd2B", "fit": 1}, "method": "One abrupt interface between two stoichiometric slabs in vacuum, at 0 K, with the film strained to the substrate. Indices are on the axes of each space group's standard setting. Each crystal was relaxed beforehand in r²SCAN+rVV10 in VASP. The learned potential PET-MAD ranked its faces and endings, and with D3 chose the arrangement, and but for magnetic metals and some other magnets set the film's thinning and inner displacements and each slab's far face, which DFT holds as they are. r²SCAN+rVV10 in our DFT code (PAW, 480 eV, dipole correction) relaxed up to 6 Å on each side of the interface, and the same atoms of each slab alone, for up to three pairs of endings. The values are those of the pair with the highest work of separation less the cost of its two cuts, which is the potential's less what the bare slabs gain in DFT. Band edges are those of the unstrained bulk crystals in HSE06, plus any spin–orbit shift from r²SCAN in VASP, lined up by the atoms' potentials in each slab's middle, and followed to the interface along any field there.", "check_against_measurements": {"summary": "The barriers were compared with published measurements on 249 pairs, whatever face was measured and with a pair's two barriers related by its measured gap, and were 0.45 eV off for electrons and 0.53 for holes (root mean square), with the largest misses on wide gaps. Their differences between two substrates under one metal beat predicting none, though for electrons only narrowly without the gaps of over 5 eV, but those between two metals on one substrate didn't: they were 0.44 eV off against 0.38, though 70% of those measured at 0.2 eV or more had the right sign. The works were compared with those of 62 pairs, mostly from liquid drops on ceramics or glass and then raised by 28% (the median by which the solid metals' calculated surface energies exceed their liquids' measured surface tensions), and were 0.76 J/m² too high on average, most of all on nitrides, SiC and diamond, and their differences were worse than predicting none (1.04 against 0.54 J/m²). The dipole is unchecked. Where two metals' barriers were calculated to differ by 0.65 eV or more, the measured difference was typically a third of that, so a ranking of metals is the calculation's, and may not hold in real contacts. The 25 electron barriers that were calculated at 0.6 eV or less, with 1.5 eV or more for holes, were 0.5 eV too low on average. About a fifth of the library was added after this comparison: most of its magnets, ordered alloys and semimetals, every crystal of over 24 atoms, and those with Pr, Nd or a noble gas. Eleven electron barriers with those metals, seven of them Cr's, were then 0.77 eV off, or 0.43 without Cr on BN, which was 2.2 eV too low. Three more were stopped unfinished.", "properties": {"electron barrier": {"bar": "missed, with an error in a change of substrate of 0.63 eV, against a bar of 0.40 and 1.31 for predicting no change", "least_change_taken_as_resolved": "0.65 eV"}, "hole barrier": {"bar": "missed, with an error in a change of substrate of 0.80 eV, against a bar of 0.40 and 1.71 for predicting no change", "least_change_taken_as_resolved": "0.8 eV"}}, "failed": {"a barrier's change between two metals on one substrate": "an error of 0.44 eV, against a bar of 0.40 and 0.38 for predicting no change", "work of separation": "an error in a change of 1.04 J/m², against a bar of 0.45 and 0.54 for predicting no change"}}, "known_limit": "Against measurements of liquid metals on crystals with a gap, this method's works of separation did worse than predicting no change. They are those of ideal, clean faces, and can be many times the measured ones, above all on diamond, SiC and nitrides.", "warnings": ["Nothing tests how far the two crystals would react in time, or whether this interface could be grown. Other faces, endings or oxygen contents can give very different values."], "substrate": {"formula": "LaScO3", "space_group": "Pnma", "lattice_lengths_A": [5.786, 8.083, 5.672], "face": "(100)", "cells_in_the_ending": 1, "outer_planes_before_relaxing": "O₂, LaSc₂O at 1.1 Å, LaO at 1.4 Å, O₂ at 2.4 Å", "on_the_relaxed_bare_face": "each element's outermost atom lies at a depth of 0.0 Å for O, 0.7 Å for La and 0.9 Å for Sc", "hse06_gap_eV": 5.84, "r2scan_rvv10_gap_without_spin_orbit_coupling_eV": 4.51, "spin_orbit_coupling_included": true, "bare_ionisation_energy_eV": 6.97, "bare_electron_affinity_eV": 1.13}, "film": {"formula": "Pd2B", "space_group": "Pnnm", "lattice_lengths_A": [4.702, 5.133, 3.137], "face": "(010)", "cells_in_the_ending": 1, "outer_planes_before_relaxing": "Pd, B at 0.8 Å, Pd at 1.6 Å, Pd at 2.6 Å", "on_the_relaxed_bare_face": "each element's outermost atom lies at a depth of 0.0 Å for Pd and 0.6 Å for B", "note": "The lattice lengths are the unstrained crystal's, and the bare levels the strained film's.", "bare_work_function_eV": 4.62}, "fit": "3 cells of Pd₂B(010) on 1 of LaScO₃(100), with [101] along [001], in 45.8 Å² and 115 atoms; the film is strained by +5.0% and −1.3% in the plane and −1.8% along its normal", "values": {"electron_barrier_eV": 2.19, "hole_barrier_eV": 3.65, "work_of_separation_J_per_m2": 1.55, "shortest_distance_across_A": 1.37, "interface_dipole_eV": 1.31}, "standard_errors": {}, "definitions": {"electron_barrier_eV": "The substrate's conduction edge less the Fermi level.", "hole_barrier_eV": "The Fermi level less the substrate's valence edge.", "work_of_separation_J_per_m2": "The energy to part the interface into two relaxed slabs, with the film still strained.", "shortest_distance_across_A": "The shortest distance between an atom of the substrate and one of the film.", "interface_dipole_eV": "How far joining raises the film's levels against the substrate's, from where a common vacuum level puts them."}, "search": ["the learned potential PET-MAD, with D3's dispersion, relaxed 32 placings, and has a work of separation of 1.71 J/m² for this one", "LaScO₃ ends, before relaxing and in one cell of its face, in O₂, LaSc₂O at 1.1 Å, LaO at 1.4 Å, O₂ at 2.4 Å", "Pd₂B ends, before relaxing and in one cell of its face, in Pd, B at 0.8 Å, Pd at 1.6 Å, Pd at 2.6 Å"], "other_endings": [], "bonding": "shortest distance across 1.37 Å (B–O, the film's atom first); contacts within 1.17 times their covalent radii and 0.7 Å of both atoms' shortest: B–O 2.2 per nm² at 1.37 Å, Pd–O 2.2 per nm² at 2.12 Å, Pd–Sc 4.4 per nm² at 2.90–3.12 Å, B–La 2.2 per nm² at 3.00 Å, Pd–La 2.2 per nm² at 3.36 Å", "structure": {"cell_A": [[5.672, 0.0, 0.0], [0.0, 8.083, 0.0], [0.0, 0.0, 46.08]], "symbols": "O O La O Sc Sc O La O O O O La O Sc Sc O La O O O O La O Sc Sc O La O O O O La O Sc Sc O La O O O O La O Sc Sc O La O O O O La O Sc Sc O La O O O O La O Sc Sc O La O O Pd B Pd Pd B Pd Pd B Pd Pd B Pd Pd B Pd Pd B Pd Pd B Pd Pd B Pd Pd B Pd Pd B Pd Pd B Pd Pd B Pd Pd B Pd Pd B Pd Pd B Pd", "substrate_atoms": 70, "positions_from_the_learned_potential_A": [[3.72, 3.93, 7.09], [3.72, 0.12, 7.1], [2.95, 6.07, 7.81], [0.51, 2.02, 7.73], [5.5, 0.1, 8.03], [5.5, 3.95, 8.03], [5.27, 6.06, 8.11], [2.81, 2.03, 8.12], [1.64, 4.44, 9.13], [1.64, 7.68, 9.13], [4.56, 3.64, 9.74], [4.56, 0.4, 9.75], [0.1, 6.06, 10.57], [2.28, 2.02, 10.65], [2.81, 0.01, 10.83], [2.81, 4.03, 10.84], [3.38, 6.06, 10.97], [5.62, 2.02, 11.15], [1.16, 4.47, 12.03], [1.16, 7.66, 12.03], [3.99, 3.61, 12.56], [3.99, 0.43, 12.56], [2.77, 6.06, 13.49], [0.56, 2.02, 13.56], [0.0, 0.0, 13.74], [0.0, 4.04, 13.74], [5.11, 6.06, 13.93], [2.9, 2.02, 14.0], [1.68, 4.47, 14.93], [1.68, 7.66, 14.93], [4.52, 3.61, 15.46], [4.52, 0.43, 15.46], [0.06, 6.06, 16.38], [2.27, 2.02, 16.45], [2.84, 0.0, 16.64], [2.84, 4.04, 16.64], [3.4, 6.06, 16.83], [5.61, 2.02, 16.89], [1.16, 4.47, 17.82], [1.16, 7.66, 17.82], [3.99, 3.61, 18.35], [3.99, 0.43, 18.35], [2.77, 6.06, 19.28], [0.56, 2.02, 19.34], [0.0, 0.0, 19.53], [0.0, 4.04, 19.53], [5.11, 6.06, 19.72], [2.9, 2.02, 19.78], [1.68, 4.47, 20.71], [1.68, 7.66, 20.71], [4.51, 3.61, 21.23], [4.52, 0.42, 21.26], [0.05, 6.07, 22.16], [2.29, 2.01, 22.24], [2.83, 0.01, 22.4], [2.84, 4.02, 22.39], [3.37, 6.06, 22.58], [5.6, 2.05, 22.68], [1.08, 4.37, 23.47], [1.17, 7.7, 23.65], [4.04, 3.58, 24.11], [3.97, 0.39, 24.18], [2.85, 6.07, 24.96], [0.47, 1.98, 25.21], [5.65, 8.01, 25.29], [0.09, 4.12, 25.25], [5.15, 6.04, 25.23], [2.81, 2.06, 25.56], [2.03, 4.2, 25.95], [1.63, 7.64, 26.56], [5.53, 6.54, 38.99], [1.72, 7.24, 38.38], [3.6, 7.93, 37.6], [4.54, 5.24, 36.6], [4.55, 7.25, 35.86], [2.7, 6.54, 35.06], [5.53, 6.55, 34.13], [1.72, 7.24, 33.34], [3.59, 7.93, 32.57], [4.44, 5.3, 31.66], [4.55, 7.25, 30.81], [2.76, 6.59, 29.86], [5.65, 6.51, 29.16], [1.7, 7.23, 27.86], [3.97, 8.05, 27.78], [1.75, 1.16, 38.99], [3.62, 1.86, 38.38], [5.49, 2.54, 37.6], [0.76, 7.93, 36.6], [0.77, 1.86, 35.86], [4.59, 1.16, 35.06], [1.75, 1.16, 34.13], [3.61, 1.86, 33.34], [5.5, 2.54, 32.62], [0.8, 7.88, 31.59], [0.86, 1.8, 30.89], [4.62, 1.2, 30.2], [1.77, 1.15, 29.09], [3.63, 1.85, 28.43], [5.4, 2.54, 27.6], [3.64, 3.85, 38.99], [5.51, 4.55, 38.38], [1.71, 5.24, 37.6], [2.65, 2.54, 36.6], [2.66, 4.55, 35.86], [0.81, 3.85, 35.06], [3.64, 3.86, 34.13], [5.51, 4.55, 33.34], [1.69, 5.26, 32.57], [2.66, 2.6, 31.66], [2.57, 4.66, 30.77], [0.71, 3.81, 30.2], [3.69, 3.79, 29.23], [5.46, 4.53, 28.4], [1.68, 4.96, 27.86]], "relaxed_positions_A": [[3.72, 3.93, 7.09], [3.72, 0.12, 7.1], [2.95, 6.07, 7.81], [0.51, 2.02, 7.73], [5.5, 0.1, 8.03], [5.5, 3.95, 8.03], [5.27, 6.06, 8.11], [2.81, 2.03, 8.12], [1.64, 4.44, 9.13], [1.64, 7.68, 9.13], [4.56, 3.64, 9.74], [4.56, 0.4, 9.75], [0.1, 6.06, 10.57], [2.28, 2.02, 10.65], [2.81, 0.01, 10.83], [2.81, 4.03, 10.84], [3.38, 6.06, 10.97], [5.62, 2.02, 11.15], [1.16, 4.47, 12.03], [1.16, 7.66, 12.03], [3.99, 3.61, 12.56], [3.99, 0.43, 12.56], [2.77, 6.06, 13.49], [0.56, 2.02, 13.56], [0.0, 0.0, 13.74], [0.0, 4.04, 13.74], [5.11, 6.06, 13.93], [2.9, 2.02, 14.0], [1.68, 4.47, 14.93], [1.68, 7.66, 14.93], [4.52, 3.61, 15.46], [4.52, 0.43, 15.46], [0.06, 6.06, 16.38], [2.27, 2.02, 16.45], [2.84, 0.0, 16.64], [2.84, 4.04, 16.64], [3.4, 6.06, 16.83], [5.61, 2.02, 16.89], [1.16, 4.47, 17.82], [1.16, 7.66, 17.82], [3.99, 3.61, 18.35], [3.99, 0.43, 18.35], [2.77, 6.06, 19.28], [0.56, 2.02, 19.34], [0.0, 0.0, 19.53], [0.0, 4.04, 19.53], [5.11, 6.06, 19.72], [2.9, 2.02, 19.78], [1.68, 4.47, 20.71], [1.68, 7.66, 20.71], [4.5, 3.62, 21.23], [4.51, 0.42, 21.26], [0.04, 6.06, 22.18], [2.28, 2.01, 22.23], [2.82, 0.02, 22.41], [2.83, 4.01, 22.41], [3.34, 6.06, 22.57], [5.6, 2.04, 22.7], [1.08, 4.35, 23.48], [1.13, 7.74, 23.61], [4.02, 3.59, 24.13], [3.93, 0.4, 24.19], [2.84, 6.05, 24.97], [0.44, 1.99, 25.21], [5.62, 8.02, 25.26], [0.08, 4.11, 25.26], [5.14, 6.04, 25.17], [2.79, 2.05, 25.6], [1.99, 4.2, 25.99], [1.59, 7.71, 26.49], [5.6, 6.56, 39.04], [1.79, 7.26, 38.42], [3.67, 7.95, 37.65], [4.61, 5.25, 36.65], [4.62, 7.26, 35.9], [2.76, 6.56, 35.11], [5.6, 6.57, 34.17], [1.79, 7.26, 33.39], [3.65, 7.94, 32.61], [4.56, 5.27, 31.68], [4.6, 7.25, 30.87], [2.8, 6.56, 30.01], [5.71, 6.52, 29.23], [1.81, 7.33, 27.78], [3.94, 7.96, 27.89], [1.82, 1.17, 39.04], [3.68, 1.87, 38.42], [5.56, 2.56, 37.65], [0.83, 7.95, 36.65], [0.84, 1.87, 35.9], [4.65, 1.17, 35.11], [1.81, 1.18, 34.17], [3.68, 1.87, 33.39], [5.57, 2.56, 32.65], [0.84, 7.92, 31.65], [0.89, 1.83, 30.91], [4.65, 1.21, 30.23], [1.85, 1.14, 29.14], [3.7, 1.85, 28.45], [5.49, 2.53, 27.67], [3.71, 3.86, 39.04], [5.57, 4.56, 38.42], [1.78, 5.25, 37.65], [2.72, 2.56, 36.65], [2.73, 4.57, 35.9], [0.87, 3.87, 35.11], [3.7, 3.87, 34.17], [5.57, 4.57, 33.39], [1.75, 5.27, 32.59], [2.72, 2.59, 31.67], [2.69, 4.6, 30.85], [0.83, 3.82, 30.16], [3.76, 3.83, 29.21], [5.55, 4.56, 28.39], [1.81, 5.13, 27.89]], "largest_force_eV_per_A": 0.063}, "run_times": ["structure search with the learned potential PET-MAD and D3 (115 atoms): 140 s on 16 vCPUs (AMD EPYC).", "r²SCAN+rVV10 potentials and edges of a bulk crystal in our DFT code (20 atoms): 11 s on 16 vCPUs (AMD EPYC).", "HSE06 band edges of a bulk crystal in our DFT code (20 atoms): 10 s on 60 vCPUs (AMD EPYC).", "r²SCAN+rVV10 relaxation of a slab in our DFT code, 3 runs (45 to 115 atoms): 64 to 256 s each on 16 vCPUs (Intel Xeon).", "r²SCAN+rVV10 single point of a slab in our DFT code, 3 runs (45 to 115 atoms): 111 to 241 s each on 16 vCPUs (Intel Xeon)."]}